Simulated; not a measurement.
{"material": "Fm-3m CeO₂(110) on P2₁/m ZrSe₃(001)", "family": "junctions of semiconductors and insulators", "design": {"substrate": "ZrSe3", "film": "CeO2", "fit": 1}, "method": "One abrupt interface between two stoichiometric slabs in vacuum, at 0 K, with the film strained to the substrate. Indices are on the axes of each space group's standard setting. Each crystal was relaxed beforehand in r²SCAN+rVV10 in VASP. The learned potential PET-MAD ranked its faces and endings, and with D3 chose the arrangement, and but for magnetic metals and some other magnets set the film's thinning and inner displacements and each slab's far face, which DFT holds as they are. r²SCAN+rVV10 in our DFT code (PAW, 480 eV, dipole correction) relaxed up to 6 Å on each side of the interface, and the same atoms of each slab alone, for up to three pairs of endings. The values are those of the pair with the highest work of separation less the cost of its two cuts, which is the potential's less what the bare slabs gain in DFT. Band edges are those of the unstrained bulk crystals in HSE06, plus any spin–orbit shift from r²SCAN in VASP, lined up by the atoms' potentials in each slab's middle, and followed to the interface along any field there.", "check_against_measurements": {"summary": "The valence offsets were compared with published measurements on 103 pairs, whatever face was measured, and the conduction offsets on 40, many of them derived from measured gaps. They were 0.91 and 0.93 eV off (root mean square). Half of the valence offsets were within 0.38 eV, but 19 missed by over 1 eV, and the worst by 3.9 eV. Sorted afterwards, those with a face that is said to be made neutral by a partly filled plane, or with a warning of a field, did no better than predicting no change, and those with a gap of over 6 eV were about 1.2 eV off. The work and the dipole are unchecked. About a fifth of the library was added after this comparison: most of its magnets, ordered alloys and semimetals, every crystal of over 24 atoms, and those with Pr, Nd or a noble gas.", "properties": {"valence offset": {"bar": "missed, with a mean error in a change of 0.92 eV, against a bar of 0.35 and 1.76 for predicting no change", "least_change_taken_as_resolved": "0.95 eV"}, "conduction offset": {"bar": "missed, with a mean error in a change of 0.70 eV, against a bar of 0.35 and 1.42 for predicting no change", "least_change_taken_as_resolved": "0.95 eV"}}}, "warnings": ["Nothing tests how far the two crystals would react in time, or whether this interface could be grown. Other faces, endings or oxygen contents can give very different values."], "substrate": {"formula": "ZrSe3", "space_group": "P2_1/m", "lattice_lengths_A": [5.418, 3.761, 9.544], "face": "(001)", "cells_in_the_ending": 1, "outer_planes_before_relaxing": "Se₂, Zr at 1.7 Å, Se at 2.6 Å", "on_the_relaxed_bare_face": "each element's outermost atom lies at a depth of 0.0 Å for Se and 1.6 Å for Zr", "hse06_gap_eV": 0.95, "r2scan_rvv10_gap_without_spin_orbit_coupling_eV": 0.56, "spin_orbit_coupling_included": true, "bare_ionisation_energy_eV": 5.71, "bare_electron_affinity_eV": 4.77}, "film": {"formula": "CeO2", "space_group": "Fm-3m", "lattice_lengths_A": [5.422, 5.422, 5.422], "face": "(110)", "cells_in_the_ending": 1, "outer_planes_before_relaxing": "CeO₂, CeO₂ at 1.9 Å", "on_the_relaxed_bare_face": "each element's outermost atom lies at a depth of 0.0 Å for O and 0.1 Å for Ce", "note": "The lattice lengths are the unstrained crystal's, and the bare levels the strained film's.", "hse06_gap_eV": 3.48, "r2scan_rvv10_gap_without_spin_orbit_coupling_eV": 2.23, "spin_orbit_coupling_included": true, "bare_ionisation_energy_eV": 6.11, "bare_electron_affinity_eV": 2.64}, "fit": "1 cell of CeO₂(110) on 1 of ZrSe₃(001), with [1-10] along [010], in 20.4 Å² and 54 atoms; the film is strained by −0.1% and −1.9% in the plane and +1.4% along its normal", "values": {"valence_offset_eV": -0.37, "conduction_offset_eV": 2.16, "work_of_separation_J_per_m2": 0.45, "shortest_distance_across_A": 3.42, "interface_dipole_eV": 0.03, "alignment": "straddling (type I), with the lower conduction edge in ZrSe₃ and the higher valence edge in ZrSe₃"}, "standard_errors": {}, "definitions": {"valence_offset_eV": "The film's valence edge less the substrate's.", "conduction_offset_eV": "The film's conduction edge less the substrate's.", "work_of_separation_J_per_m2": "The energy to part the interface into two relaxed slabs, with the film still strained.", "shortest_distance_across_A": "The shortest distance between an atom of the substrate and one of the film.", "interface_dipole_eV": "How far joining raises the film's levels against the substrate's, from where a common vacuum level puts them."}, "search": ["the learned potential PET-MAD, with D3's dispersion, relaxed 32 placings, and has a work of separation of 0.66 J/m² for this one", "ZrSe₃ ends, before relaxing and in one cell of its face, in Se₂, Zr at 1.7 Å, Se at 2.6 Å", "CeO₂ ends, before relaxing and in one cell of its face, in CeO₂, CeO₂ at 1.9 Å"], "other_endings": [], "bonding": "shortest distance across 3.42 Å (Ce–Se, the film's atom first); contacts within 1.17 times their covalent radii and 0.7 Å of both atoms' shortest: Ce–Se 9.8 per nm² at 3.42–3.43 Å", "structure": {"cell_A": [[3.761, 0.0, 0.0], [0.0, 5.418, 0.0], [0.0, 0.0, 60.48]], "symbols": "Se Se Zr Se Se Zr Se Se Se Se Zr Se Se Zr Se Se Se Se Zr Se Se Zr Se Se Ce O O Ce O O Ce O O Ce O O Ce O O Ce O O Ce O O Ce O O Ce O O Ce O O", "substrate_atoms": 24, "positions_from_the_learned_potential_A": [[0.94, 5.23, 7.54], [0.93, 2.16, 7.56], [2.82, 0.98, 9.18], [2.82, 3.69, 10.17], [0.94, 0.98, 11.16], [0.94, 3.69, 12.15], [2.82, 2.49, 13.75], [2.82, 4.84, 13.81], [0.94, 1.06, 16.99], [0.94, 3.41, 17.05], [2.82, 2.21, 18.65], [2.82, 4.92, 19.62], [0.94, 2.21, 20.64], [0.94, 4.92, 21.61], [2.82, 3.72, 23.22], [2.82, 0.66, 23.28], [0.94, 2.29, 26.45], [0.94, 4.64, 26.51], [2.82, 3.45, 28.12], [2.82, 0.74, 29.1], [0.94, 3.45, 30.1], [0.94, 0.74, 31.07], [2.83, 4.98, 32.69], [2.82, 1.92, 32.7], [0.96, 0.74, 52.81], [2.84, 4.85, 52.94], [2.83, 2.02, 52.94], [2.84, 3.45, 51.14], [0.96, 2.08, 51.04], [0.96, 4.81, 51.03], [0.96, 0.74, 49.06], [2.84, 4.8, 49.1], [2.84, 2.1, 49.1], [2.84, 3.45, 47.17], [0.96, 2.09, 47.16], [0.96, 4.81, 47.17], [0.96, 0.74, 45.22], [2.84, 4.8, 45.22], [2.84, 2.1, 45.22], [2.84, 3.45, 43.28], [0.96, 2.09, 43.28], [0.96, 4.81, 43.28], [0.96, 0.74, 41.34], [2.84, 4.8, 41.34], [2.84, 2.1, 41.34], [2.83, 3.45, 39.44], [0.96, 2.09, 39.41], [0.96, 4.8, 39.41], [0.96, 0.74, 37.37], [2.84, 4.79, 37.48], [2.84, 2.1, 37.49], [2.85, 3.44, 35.69], [0.95, 2.14, 35.6], [0.95, 4.73, 35.6]], "relaxed_positions_A": [[0.94, 5.23, 7.54], [0.93, 2.16, 7.56], [2.82, 0.98, 9.18], [2.82, 3.69, 10.17], [0.94, 0.98, 11.16], [0.94, 3.69, 12.15], [2.82, 2.49, 13.75], [2.82, 4.84, 13.81], [0.94, 1.06, 16.99], [0.94, 3.41, 17.05], [2.82, 2.21, 18.65], [2.82, 4.92, 19.62], [0.94, 2.21, 20.64], [0.94, 4.92, 21.61], [2.82, 3.72, 23.22], [2.82, 0.66, 23.28], [0.94, 2.29, 26.45], [0.94, 4.64, 26.51], [2.82, 3.45, 28.12], [2.82, 0.74, 29.08], [0.94, 3.45, 30.1], [0.94, 0.74, 31.07], [2.82, 4.98, 32.7], [2.82, 1.91, 32.7], [0.95, 0.74, 52.89], [2.83, 4.86, 53.02], [2.82, 2.03, 53.02], [2.83, 3.45, 51.22], [0.95, 2.09, 51.12], [0.95, 4.82, 51.11], [0.95, 0.75, 49.14], [2.83, 4.81, 49.18], [2.83, 2.1, 49.18], [2.83, 3.46, 47.25], [0.95, 2.1, 47.24], [0.95, 4.82, 47.25], [0.95, 0.75, 45.3], [2.83, 4.81, 45.3], [2.83, 2.11, 45.3], [2.83, 3.46, 43.36], [0.95, 2.1, 43.36], [0.95, 4.82, 43.36], [0.95, 0.75, 41.42], [2.83, 4.81, 41.42], [2.83, 2.11, 41.42], [2.83, 3.46, 39.51], [0.95, 2.1, 39.48], [0.95, 4.82, 39.47], [0.95, 0.75, 37.46], [2.83, 4.8, 37.54], [2.83, 2.11, 37.54], [2.83, 3.46, 35.76], [0.95, 2.16, 35.62], [0.95, 4.75, 35.62]], "largest_force_eV_per_A": 0.017}, "run_times": ["structure search with the learned potential PET-MAD and D3 (54 atoms): 153 s on 16 vCPUs (AMD EPYC).", "r²SCAN+rVV10 potentials and edges of a bulk crystal in our DFT code (8 atoms): 10 s on 16 vCPUs (AMD EPYC).", "HSE06 band edges of a bulk crystal in our DFT code (8 atoms): 9 s on 16 vCPUs (AMD EPYC).", "r²SCAN+rVV10 potentials and edges of a bulk crystal in our DFT code (3 atoms): 14 s on 16 vCPUs (AMD EPYC).", "HSE06 band edges of a bulk crystal in our DFT code (3 atoms): 74 s on 16 vCPUs (AMD EPYC).", "r²SCAN+rVV10 relaxation of a slab in our DFT code, 2 runs (30 to 54 atoms): 71 to 997 s each on 16 vCPUs (AMD EPYC).", "r²SCAN+rVV10 single point of a slab in our DFT code, 2 runs (30 to 54 atoms): 36 to 631 s each on 16 vCPUs (AMD EPYC, Intel Xeon).", "r²SCAN+rVV10 relaxation of a slab in our DFT code (24 atoms): 28 s on 16 vCPUs (AMD EPYC).", "r²SCAN+rVV10 single point of a slab in our DFT code (24 atoms): 12 s on 16 vCPUs (AMD EPYC)."]}